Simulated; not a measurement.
{"title": "Diffusion of In through Ti₂AlN, as an interstitial", "series": ["Guests in Ti₂AlN, between the sites", "In in conducting nitrides, between the sites"], "method": "Plane-wave PAW DFT in our DFT code, in a neutral periodic cell of the ideal crystal, of fixed size, at 0 K, with no zero-point energy or spin–orbit coupling. The learned potential PET-OMat-S 1.0 proposed starting structures, and gives none of the values. r²SCAN relaxed them with quicker settings: a 2×2×2 k-mesh, a smearing of 0.2 eV, coarser grids, larger cores for a host's late metals, and plane waves that fade out around 390 eV. r²SCAN's energies are single points at those structures, on a 6×6×5 mesh (interpolated from a coarser one) with that cutoff at 510 eV and a search for lower electronic and magnetic states, and are extrapolated from a smearing of 0.1 eV to none. PBEsol, RPBE and optB86b-vdW gave single points on the coarse mesh, with spin only where r²SCAN has moments and with those structures stretched to each one's own lattice, and take r²SCAN's correction for the mesh.", "search": "The potential found 24 forms and tried 113 paths between them. r²SCAN then made 31 relaxations, screened the saddles that could matter by single points, and made 29 climbing-image elastic bands, from bent starts. No saddle's vibrations were calculated. The search lets the guest push out a host atom that stays near, but adds no other defect to the ideal crystal. This is diffusion through the perfect lattice, while in a real film grain boundaries are often much faster.", "definitions": "The migration barrier is the highest saddle of the lowest path found on which the guest can travel without end, over the defect's lowest form. The highest saddle over the guest's own element is the solution energy plus the barrier. The guest comes from body-centred tetragonal In. A relaxation volume is by how much the defect would swell the crystal at a fixed shape (which the bulk modulus also assumes), and directions are on the conventional cell's three axes.", "known_errors": "Interstitials' barriers in compounds haven't been checked against measurements. In tests, a final mesh 1.6 times as dense moved 9 barriers by 0.01 eV on average (0.4% of their size, and 0.03 eV at most), and 21 vacancies' formation energies by 0.03 eV on average (1.4% of their size, and 0.13 eV at most). Cells of twice the size moved 14 barriers by 0.09 eV on average (3.0% of their size, and 0.39 eV at most), and 12 vacancies' formation energies by 0.07 eV on average (2.3% of their size, and 0.29 eV at most). VASP in our DFT code's place moved 7 barriers by 0.01 eV on average (0.3% of their size, and 0.02 eV at most), and 4 vacancies' formation energies by 0.01 eV on average (0.3% of their size, and 0.02 eV at most). The search can miss a lower path or form. Of 53 routes that a test searched again, twice as hard and with other potentials, 4 ended with a saddle or a resting form over 0.1 eV lower, and 2 with one that much higher, by up to 23% of the barrier. ", "host": {"name": "Ti₂AlN", "structure": "layered MAX phase", "space_group": "P6_3/mmc (194)", "r²SCAN lattice constants, Å": [2.977, 2.977, 13.621], "r²SCAN bulk modulus, GPa": 167, "supercell": "128 sites, at least 11.91 Å from their images", "formation energy, eV per atom": {"r²SCAN": -1.3, "PBEsol": -1.29, "RPBE": -1.07, "optB86b-vdW": -1.28}, "r²SCAN mean Bader charges, e": {"Ti": 1.36, "Al": -0.84, "N": -1.88}}, "values": {"migration barrier, eV": {"r²SCAN": 0.93, "PBEsol": 0.87, "RPBE": 0.92, "optB86b-vdW": 0.9}, "solution energy, eV": {"r²SCAN": 2.52, "PBEsol": 2.58, "RPBE": 2.66, "optB86b-vdW": 2.55}, "highest saddle over the guest's own element, eV": {"r²SCAN": 3.45, "PBEsol": 3.45, "RPBE": 3.58, "optB86b-vdW": 3.45}, "directions": "That barrier is for travel within the (0 0 1) plane or any equivalent.", "migration barrier in all three dimensions (an upper bound), eV": {"r²SCAN": 12.26, "PBEsol": 12.11, "RPBE": 11.5, "optB86b-vdW": 11.85}, "agreement": "r²SCAN, PBEsol, RPBE and optB86b-vdW put the migration barrier from 0.87 to 0.93 eV, a spread of 6% of r²SCAN's value."}, "rates": {"about": "Each is log₁₀ of a rate in s⁻¹, as ν exp(−E/kT) with that functional's energy. ν is 1.7 THz, the frequency in a sine-shaped well of the limiting hop's r²SCAN height, length and mass. That leaves out the entropy and the number of equivalent hops, which can add two or more decades, and an error of 0.1 eV is 0.75 decades at 400 °C.", "one interstitial's passages over the highest saddle": {"100 °C": {"r²SCAN": -0.3, "PBEsol": 0.5, "RPBE": -0.2, "optB86b-vdW": 0.1}, "400 °C": {"r²SCAN": 5.3, "PBEsol": 5.7, "RPBE": 5.3, "optB86b-vdW": 5.5}, "800 °C": {"r²SCAN": 7.9, "PBEsol": 8.1, "RPBE": 7.9, "optB86b-vdW": 8.0}}}, "the lowest form, in r²SCAN": {"form": "The guest is on a site of Al, 0.02 Å from its centre. Empty or shared site: Al (3.0 Å from the guest). An atom of Al (3.4 Å from the guest) lies off the sites, 2.31 Å from an atom of Al. An atom of Al (3.4 Å from the guest) lies off the sites, 2.31 Å from an atom of Al.", "guest's nearest atoms' distances, Å": {"Ti": [2.84, 2.84, 2.85, 2.85, 2.86, 2.86], "Al": [3.0, 3.0, 3.03, 3.08, 3.16, 3.38, 3.4]}, "guest's moment, μB": 0.0, "relaxation volume, Å³": 17.2, "atoms around the guest (x y z from it, Å)": "Ti 0.01 -1.76 -2.22; Ti 0.01 -1.76 2.22; Ti -1.50 0.85 -2.27; Ti -1.50 0.85 2.27; Ti 1.52 0.85 2.27; Ti 1.52 0.85 -2.27; Al 1.52 2.59 0.00; Al -1.49 2.60 0.00; Al -3.03 -0.01 0.00; Al 3.08 0.06 0.00; Al 2.06 -2.40 0.00; Al -0.03 -3.38 0.00; Al -2.20 -2.59 0.00"}, "the highest saddle, in r²SCAN": {"on a hop in which": "an atom of Al moves 3.16 Å, the guest moves 2.96 Å, an atom of Al moves 2.73 Å, an atom of Al moves 1.79 Å and an atom of Al moves 1.72 Å", "guest's nearest atoms' distances, Å": {"Al": [2.41, 2.42, 2.52], "Ti": [2.76, 2.76, 2.79, 2.79, 3.0, 3.0]}, "guest's moment, μB": 0.0, "relaxation volume, Å³": 19.1, "atoms around the guest (x y z from it, Å)": "Al 2.11 1.16 0.00; Al -2.41 0.21 0.00; Al 0.60 -2.45 0.00; Ti 0.29 1.52 2.28; Ti 0.28 1.52 -2.28; Ti -1.25 -1.11 2.23; Ti -1.25 -1.11 -2.23; Ti 1.75 -1.06 2.19; Ti 1.75 -1.06 -2.19; Al 0.21 3.28 0.00; N 0.26 -0.22 3.41; N 0.26 -0.22 -3.41"}, "path": {"about": "Energies here are r²SCAN's with the quicker settings, over form A, which is the lowest with the final ones. These hops can be repeated without end, and each round advances the guest by 2.58 Å along [1 2 0] on average.", "forms": {"A": {"energy, eV": 0.0, "form": "The guest is on a site of Al, 0.02 Å from its centre. Empty or shared site: Al (3.0 Å from the guest). An atom of Al (3.4 Å from the guest) lies off the sites, 2.31 Å from an atom of Al. An atom of Al (3.4 Å from the guest) lies off the sites, 2.31 Å from an atom of Al."}}, "hops": [{"from": "A", "to": "A", "in which": "an atom of Al moves 3.16 Å, the guest moves 2.96 Å, an atom of Al moves 2.73 Å, an atom of Al moves 1.79 Å and an atom of Al moves 1.72 Å", "top, eV": 0.94}]}, "run_times": ["r²SCAN relaxation of the perfect supercell, in our DFT code (128 atoms): 70 s on 16 vCPUs (AMD EPYC).", "r²SCAN single points at the full cutoff, on the fine mesh with a search for lower electronic states, and on the coarse mesh, in our DFT code (128 atoms): 373 s on 32 vCPUs (AMD EPYC).", "single points in PBEsol, RPBE, optB86b-vdW, in our DFT code (128 atoms): 147 s on 8 vCPUs (AMD EPYC).", "relaxations of a reference crystal or molecule in each functional, in our DFT code, 10 runs (1 to 8 atoms): 6 to 39 s each on 8 vCPUs (AMD EPYC, Intel Xeon).", "a search for forms and paths with the learned potential PET-OMat-S 1.0, which only proposes structures, 2 runs (129 atoms): 1,907 to 2,571 s each on 8 vCPUs (AMD EPYC).", "a stretch of the search for the lowest path, which is many r²SCAN relaxations and elastic bands, in our DFT code (129 atoms): 896 s on one H100.", "r²SCAN single points at the full cutoff, on the fine mesh with a search for lower electronic states, and on the coarse mesh, in our DFT code, 4 runs (129 atoms): 36 to 67 s each on one H100.", "single points in PBEsol, RPBE, optB86b-vdW, in our DFT code (129 atoms): 48 s on one H100."]}